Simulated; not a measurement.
{"series": "Tensile strength of grain boundaries in IrAl (CsCl type): the misorientation of the (111) twin, on other planes through [1-10]", "what_changes": "the plane's inclination to (111)", "about": "These values are gathered from the members' own records, and the series may have further members that aren't given here. A pair of members is compared in the methods that have both. The methods disagree on it if two put it in opposite orders, each by more than any stated margin, and it's otherwise too close to tell if one is within that margin. Signs are counted likewise. A percentage is null where the mean size is within the margin. Agreement between methods doesn't show that they're right.", "quantities": [{"quantity": "the ideal tensile strength, in GPa", "methods_and_checks": ["Plane-wave PAW DFT in VASP 6.6.1 (our patched build, which its runs name), at 0 K, without vibrations or spin–orbit coupling. A periodic bicrystal is stretched along its boundaries' normal, with its width held at the bulk's and no shear strain, and its atoms are relaxed at each step. The strength is the highest normal stress on that path. r²SCAN, PBEsol and RPBE each have a path of their own, on their own lattice and with their own random shaking. The cell is too small for a crack or a dislocation to start locally, so this is an ideal strength, far above a real one. In our tests, other shaking and a finer k-mesh changed 15 strengths of six boundaries by a median 2%, but one by over 10% (Cu with Bi), and moved Cu's stresses before the peak by up to 9% of its strength, and Al's by about 5%. Merely rerunning an Ir boundary that rearranges changed its strength by up to 12%. Doubling the cell's narrow side lowered the strength of Mo's Σ5 (310) by 11%, and made the Σ3 (111) of Mo and W give way sooner too, but didn't change that of NiAl's Σ5 (310). A second code, our DFT code, with the unstretched cell's height and shear relaxed, gave seven r²SCAN strengths from 5% lower to 0.5% higher. Ideal strengths of grain boundaries have no lab check, as real ones fail from flaws at far lower stresses."], "members": [{"member": "0°, Σ3 (111)[1-10] symmetric tilt boundary", "r²SCAN": 29.2, "PBEsol": 29.8, "RPBE": 25.2}, {"member": "90°, Σ3 (112)[1-10] symmetric tilt boundary", "r²SCAN": 30.9, "PBEsol": 29.9, "RPBE": 26.1}], "agreement": {"margin": 1.5, "all methods": {"on_each_member's_sign": {"agree": 2, "disagree": 0}, "on_each_pair's_order": {"agree": 0, "disagree": 0, "too_close_to_tell": 1}}, "PBEsol against r²SCAN": {"on_each_member's_sign": {"agree": 2, "disagree": 0}, "on_each_pair's_order": {"agree": 0, "disagree": 0, "too_close_to_tell": 1}, "mean_difference": -0.2, "mean_absolute_difference_as_percent_of_the_mean_size": 2.7, "mean_absolute_difference_in_changes_between_members_as_percent_of_their_mean_size": 94.1}, "RPBE against r²SCAN": {"on_each_member's_sign": {"agree": 2, "disagree": 0}, "on_each_pair's_order": {"agree": 0, "disagree": 0, "too_close_to_tell": 1}, "mean_difference": -4.4, "mean_absolute_difference_as_percent_of_the_mean_size": 14.6, "mean_absolute_difference_in_changes_between_members_as_percent_of_their_mean_size": 47.1}}}, {"quantity": "its change from that of the perfect crystal, or of the weaker grain where they differ, in per cent", "methods_and_checks": ["Plane-wave PAW DFT in VASP 6.6.1 (our patched build, which its runs name), at 0 K, without vibrations or spin–orbit coupling. A periodic bicrystal is stretched along its boundaries' normal, with its width held at the bulk's and no shear strain, and its atoms are relaxed at each step. The strength is the highest normal stress on that path. r²SCAN, PBEsol and RPBE each have a path of their own, on their own lattice and with their own random shaking. The cell is too small for a crack or a dislocation to start locally, so this is an ideal strength, far above a real one. In our tests, other shaking and a finer k-mesh changed 15 strengths of six boundaries by a median 2%, but one by over 10% (Cu with Bi), and moved Cu's stresses before the peak by up to 9% of its strength, and Al's by about 5%. Merely rerunning an Ir boundary that rearranges changed its strength by up to 12%. Doubling the cell's narrow side lowered the strength of Mo's Σ5 (310) by 11%, and made the Σ3 (111) of Mo and W give way sooner too, but didn't change that of NiAl's Σ5 (310). A second code, our DFT code, with the unstretched cell's height and shear relaxed, gave seven r²SCAN strengths from 5% lower to 0.5% higher. Ideal strengths of grain boundaries have no lab check, as real ones fail from flaws at far lower stresses."], "members": [{"member": "0°, Σ3 (111)[1-10] symmetric tilt boundary", "r²SCAN": -20.4, "PBEsol": -16.5, "RPBE": -18.0}, {"member": "90°, Σ3 (112)[1-10] symmetric tilt boundary", "r²SCAN": -12.0, "PBEsol": -13.0, "RPBE": -12.1}], "agreement": {"margin": 10.0, "all methods": {"on_each_member's_sign": {"agree": 2, "disagree": 0}, "on_each_pair's_order": {"agree": 0, "disagree": 0, "too_close_to_tell": 1}}, "PBEsol against r²SCAN": {"on_each_member's_sign": {"agree": 2, "disagree": 0}, "on_each_pair's_order": {"agree": 0, "disagree": 0, "too_close_to_tell": 1}, "mean_difference": 1.45, "mean_absolute_difference_as_percent_of_the_mean_size": 15.1, "mean_absolute_difference_in_changes_between_members_as_percent_of_their_mean_size": null}, "RPBE against r²SCAN": {"on_each_member's_sign": {"agree": 2, "disagree": 0}, "on_each_pair's_order": {"agree": 0, "disagree": 0, "too_close_to_tell": 1}, "mean_difference": 1.15, "mean_absolute_difference_as_percent_of_the_mean_size": 7.7, "mean_absolute_difference_in_changes_between_members_as_percent_of_their_mean_size": null}}}]}